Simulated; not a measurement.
{"formula": "Fr2AgF8", "space_group": "I4/mmm", "property": "magnetic ground state among collinear orders", "method": {"name": "r²SCAN", "program": "dft", "known_error": "On insulators without a U in our tests, it told rightly whether a magnet has a net moment or is an antiferromagnet in 124 of 135, missed measured ordered moments by 0.4 μB on average, and gave an order to 9 of 22 that really have none."}, "notes": ["The moments are spins alone, and a site's is that within a sphere whose radius is about 0.4 of its atom's shortest bond.", "A label such as F1 counts that element's sites, in the structure's order.", "The values with spin–orbit coupling rest on a further run, with no atom moved and the spins started along c. All the others leave it out.", "Nearly all the compounds of Fr from which the hull is built are copies of like elements' compounds, so a missing competing phase is likelier than usual."], "caution": "Some of these results are doubtful; see the notes after them.", "structure": {"cell": {"a": 6.499, "c": 10.079}, "sites": [["Fr", "4d", 0, 0.5, 0.25], ["Ag", "2a", 0, 0, 0], ["F", "4e", 0, 0, 0.2068], ["F", "4e", 0, 0, 0.4285], ["F", "8h", 0.209, 0.209, 0]], "relaxed_in": "r²SCAN", "starting_structure": "a guess, made by putting other elements into another crystal's structure, with its cell estimated from like compounds, by learned potentials and a fit to DFT's volumes"}, "values": {"magnetic_order": "antiferromagnetic", "kind_of_order_is_decided_in_this_method": true, "net_moment_μB_per_formula_unit": 0.0, "site_moments_μB": {"Ag": [0.37, -0.37], "F1": [0.21, -0.21], "F3": [0.03, -0.03]}, "with_spin_orbit": {"sizes_of_spin_moments_μB": {"Ag": 0.37, "F": {"from": 0.02, "to": 0.21}}}, "without_it_on_the_same_k_points": {"sizes_of_spin_moments_μB": {"Ag": 0.37, "F": {"from": 0.02, "to": 0.21}}}, "list_of_orders": [{"order": "the ground state's order (spins opposed in half of the Ag–Ag pairs at 6.50 Å and half at 6.83 Å)", "energy_meV_per_magnetic_atom": -6.7}, {"order": "spins opposed in all of the Ag–Ag pairs at 6.50 Å and half at 6.83 Å", "energy_meV_per_magnetic_atom": 0.0}, {"order": "spins opposed in none of the Ag–Ag pairs at 6.50 Å and all at 6.83 Å", "energy_meV_per_magnetic_atom": 0.0}, {"order": "parallel spins", "energy_meV_per_magnetic_atom": 0}]}, "ground_state": {"method": "r²SCAN", "program": "dft", "energy_above_hull_meV_per_atom": 0}, "notes_on_the_results": {"notes": ["By their coarse meshes of k-points, the list's energies can be several meV off.", "The crystal's relaxation began in space group C2/m with 11 atoms in the primitive cell, and ended within 0.03 Å of the higher symmetry of space group I4/mmm.", "Spins are opposed in half of the Ag–Ag pairs at 6.50 Å and in half at 6.82 Å. The spins form alternating (011) layers, 5.5 Å apart. With its spins parallel, the net moment is 1.00 μB per formula unit, which counts the spin outside the spheres too.", "This is the lowest state found from nine collinear starts. The list's distances and energies, per Ag, are from rougher runs with fewer k-points, on the structure relaxed from parallel spins. With the two compared states relaxed and with the full k-points, this state lies 7.1 meV per Ag below parallel spins. The list leaves out the state without moments, which lies at +191.", "Without a U, the gap in r²SCAN of a compound with moments on an open d shell can be several times too narrow."]}}